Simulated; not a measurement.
{"material": "Ia-3 In₂O₃(100) on P4₂/mmc PtS(101)", "family": "junctions of semiconductors and insulators", "design": {"substrate": "PtS", "film": "In2O3", "fit": 1}, "method": "One abrupt interface between two stoichiometric slabs in vacuum, at 0 K, with the film strained to the substrate. Indices are on the axes of each space group's standard setting. Each crystal was relaxed beforehand in r²SCAN+rVV10 in VASP. The learned potential PET-MAD ranked its faces and endings, and with D3 chose the arrangement, and but for magnetic metals and some other magnets set the film's thinning and inner displacements and each slab's far face, which DFT holds as they are. r²SCAN+rVV10 in our DFT code (PAW, 480 eV, dipole correction) relaxed up to 6 Å on each side of the interface, and the same atoms of each slab alone, for up to three pairs of endings. The values are those of the pair with the highest work of separation less the cost of its two cuts, which is the potential's less what the bare slabs gain in DFT. Band edges are those of the unstrained bulk crystals in HSE06, plus any spin–orbit shift from r²SCAN in VASP, lined up by the atoms' potentials in each slab's middle, and followed to the interface along any field there.", "check_against_measurements": {"summary": "The valence offsets were compared with published measurements on 103 pairs, whatever face was measured, and the conduction offsets on 40, many of them derived from measured gaps. They were 0.91 and 0.93 eV off (root mean square). Half of the valence offsets were within 0.38 eV, but 19 missed by over 1 eV, and the worst by 3.9 eV. Sorted afterwards, those with a face that is said to be made neutral by a partly filled plane, or with a warning of a field, did no better than predicting no change, and those with a gap of over 6 eV were about 1.2 eV off. The work and the dipole are unchecked. About a fifth of the library was added after this comparison: most of its magnets, ordered alloys and semimetals, every crystal of over 24 atoms, and those with Pr, Nd or a noble gas.", "properties": {"valence offset": {"bar": "missed, with a mean error in a change of 0.92 eV, against a bar of 0.35 and 1.76 for predicting no change", "least_change_taken_as_resolved": "0.95 eV"}, "conduction offset": {"bar": "missed, with a mean error in a change of 0.70 eV, against a bar of 0.35 and 1.42 for predicting no change", "least_change_taken_as_resolved": "0.95 eV"}}}, "warnings": ["Only those faces of In₂O₃ that have small cells were tried, so it may have one of lower energy.", "Nothing tests how far the two crystals would react in time, or whether this interface could be grown. Other faces, endings or oxygen contents can give very different values."], "caution": "Some of these results are doubtful; see the notes after them.", "substrate": {"formula": "PtS", "space_group": "P4_2/mmc", "lattice_lengths_A": [3.476, 3.476, 6.121], "face": "(101)", "cells_in_the_ending": 1, "outer_planes_before_relaxing": "S, Pt₂ at 0.8 Å, S at 1.5 Å", "on_the_relaxed_bare_face": "each element's outermost atom lies at a depth of 0.0 Å for S and 0.8 Å for Pt", "hse06_gap_eV": 1.57, "r2scan_rvv10_gap_without_spin_orbit_coupling_eV": 0.8, "spin_orbit_coupling_included": true, "bare_ionisation_energy_eV": 6.04, "bare_electron_affinity_eV": 4.47}, "film": {"formula": "In2O3", "space_group": "Ia-3", "lattice_lengths_A": [10.15, 10.15, 10.15], "face": "(100)", "cells_in_the_ending": 1, "outer_planes_before_relaxing": "O₂, In₂ at 1.2 Å, In₂ at 1.5 Å, O₆ at 2.3 Å (the cut goes through a plane of O₈, and leaves it partly filled, with O₂)", "on_the_relaxed_bare_face": "each element's outermost atom lies at a depth of 0.0 Å for O and 1.2 Å for In", "note": "The lattice lengths are the unstrained crystal's, and the bare levels the strained film's.", "hse06_gap_eV": 2.6, "r2scan_rvv10_gap_without_spin_orbit_coupling_eV": 1.61, "spin_orbit_coupling_included": true, "bare_ionisation_energy_eV": 8.43, "bare_electron_affinity_eV": 5.83}, "fit": "1 cell of In₂O₃(100) on 4 of PtS(101), with [010] along [1-2-1], in 97.9 Å² and 288 atoms; the film is strained by −1.9% and −3.1% in the plane and +2.5% along its normal", "values": {"valence_offset_eV": -2.3, "conduction_offset_eV": -1.26, "work_of_separation_J_per_m2": 1.2, "shortest_distance_across_A": 1.97, "interface_dipole_eV": 0.1, "alignment": "staggered (type II), with the lower conduction edge in In₂O₃ and the higher valence edge in PtS"}, "standard_errors": {"valence_offset_eV": 0.2, "conduction_offset_eV": 0.2, "interface_dipole_eV": 0.2}, "definitions": {"valence_offset_eV": "The film's valence edge less the substrate's.", "conduction_offset_eV": "The film's conduction edge less the substrate's.", "work_of_separation_J_per_m2": "The energy to part the interface into two relaxed slabs, with the film still strained.", "shortest_distance_across_A": "The shortest distance between an atom of the substrate and one of the film.", "interface_dipole_eV": "How far joining raises the film's levels against the substrate's, from where a common vacuum level puts them.", "standard_errors": "Rough allowances for tied endings, a field in a slab, charge in r²SCAN's bands or a semimetal's gap on the k-mesh. They aren't statistical, and leave out the method's own error."}, "search": ["the learned potential PET-MAD, with D3's dispersion, relaxed 30 placings of 2 pairs of endings, and has a work of separation of 1.42 J/m² for this one", "PtS ends, before relaxing and in one cell of its face, in S, Pt₂ at 0.8 Å, S at 1.5 Å", "In₂O₃ ends, before relaxing and in one cell of its face, in O₂, In₂ at 1.2 Å, In₂ at 1.5 Å, O₆ at 2.3 Å (the cut goes through a plane of O₈, and leaves it partly filled, with O₂)"], "other_endings": ["in the same DFT with In₂O₃ ending in O, In₂ at 1.2 Å, In₂ at 1.5 Å, O₇ at 2.4 Å (the cut goes through a plane of O₈, and leaves it partly filled, with O), which ranks 0.36 J/m² behind: valence offset −1.65 eV, conduction offset −0.62 eV, dipole −0.14 eV and work of separation 0.89 J/m², with a bare ionisation energy of 7.55 eV for In₂O₃ and O–Pt nearest across (its joined cell's furthest atom, of O, moved 0.89 Å; less sure, for states deep in a bare slab's gap and a rearranged bare slab)"], "bonding": "shortest distance across 1.97 Å (O–Pt, the film's atom first); contacts within 1.17 times their covalent radii and 0.7 Å of both atoms' shortest: O–Pt 3.1 per nm² at 1.97–2.10 Å, In–Pt 3.1 per nm² at 2.82–2.94 Å", "structure": {"cell_A": [[6.953, 7.04, 0.0], [-6.953, 7.04, 0.0], [0.0, 0.0, 60.48]], "symbols": "S Pt Pt S S Pt Pt S S Pt Pt S S Pt Pt S S Pt Pt S S Pt Pt S S Pt Pt S S Pt Pt S S Pt Pt S S Pt Pt S S Pt Pt S S Pt Pt S S Pt Pt S S Pt Pt S S Pt Pt S S Pt Pt S S Pt Pt S S Pt Pt S S Pt Pt S S Pt Pt S S Pt Pt S S Pt Pt S S Pt Pt S S Pt Pt S S Pt Pt S S Pt Pt S S Pt Pt S S Pt Pt S S Pt Pt S S Pt Pt S S Pt Pt S S Pt Pt S O O In In In In O O O O O O O O O O In In In In In In In In O O O O O O O O O O O O In In In In In In In In O O O O O O O O O O O O In In In In In In In In O O O O O O O O O O O O In In In In In In In In O O O O O O O O O O O O In In In In In In In In O O O O O O O O O O O O In In In In In In In In O O O O O O O O O O O O In In In In In In In In O O O O O O O O O O In In In In O O", "substrate_atoms": 128, "positions_from_the_learned_potential_A": [[-3.48, 10.49, 7.14], [-1.74, 9.18, 7.93], [3.48, 5.55, 7.95], [-3.48, 7.8, 8.59], [3.48, 5.12, 10.15], [-1.74, 10.82, 10.86], [-3.48, 7.31, 10.87], [-3.47, 9.49, 11.62], [3.48, 6.83, 13.13], [5.21, 5.5, 13.89], [-3.48, 9.01, 13.89], [3.48, 4.16, 14.64], [-3.48, 8.54, 16.15], [-1.74, 7.21, 16.91], [3.48, 3.69, 16.91], [3.48, 5.88, 17.66], [-3.48, 10.26, 19.18], [-1.74, 8.93, 19.93], [3.48, 5.41, 19.93], [-3.48, 7.6, 20.69], [3.48, 4.94, 22.2], [-1.74, 10.65, 22.95], [-3.48, 7.13, 22.95], [-3.48, 9.31, 23.71], [3.51, 6.65, 25.2], [-1.72, 12.33, 25.96], [-3.48, 8.78, 25.92], [3.48, 3.96, 26.62], [-3.47, 8.21, 28.13], [-1.7, 6.89, 28.88], [-3.57, 10.45, 28.78], [3.48, 5.55, 29.7], [-0.0, 3.45, 7.14], [1.74, 2.14, 7.93], [0.0, 5.55, 7.95], [0.0, 0.76, 8.59], [0.0, 5.12, 10.15], [1.74, 3.78, 10.86], [0.0, 0.27, 10.87], [0.0, 2.45, 11.62], [-0.0, 6.83, 13.13], [1.74, 5.5, 13.89], [-0.0, 1.98, 13.89], [0.0, 4.16, 14.64], [-0.0, 1.5, 16.15], [-5.21, 7.21, 16.91], [-0.0, 3.69, 16.91], [0.0, 5.88, 17.66], [0.0, 3.22, 19.18], [1.74, 1.89, 19.93], [0.0, 5.41, 19.93], [0.0, 0.56, 20.69], [-0.0, 4.94, 22.2], [1.74, 3.61, 22.95], [0.0, 0.09, 22.95], [-0.0, 2.28, 23.71], [-0.01, 6.67, 25.23], [1.75, 5.31, 25.88], [0.01, 1.74, 25.93], [0.02, 3.97, 26.63], [0.06, 1.16, 28.16], [-5.17, 6.83, 28.9], [0.09, 3.42, 28.8], [0.04, 5.57, 29.67], [-0.0, 10.49, 7.14], [1.74, 9.18, 7.93], [0.0, 12.59, 7.95], [0.0, 7.8, 8.59], [0.0, 12.16, 10.15], [1.74, 10.82, 10.86], [0.0, 7.31, 10.87], [0.0, 9.49, 11.62], [-0.0, 13.87, 13.13], [-5.21, 5.5, 13.89], [0.0, 9.01, 13.89], [-0.0, 11.2, 14.64], [-0.0, 8.54, 16.15], [1.74, 7.21, 16.91], [-0.0, 10.73, 16.91], [-0.0, 12.92, 17.66], [-0.0, 10.26, 19.18], [1.74, 8.93, 19.93], [-0.0, 12.45, 19.93], [-0.0, 7.6, 20.69], [-0.0, 11.98, 22.2], [1.74, 10.65, 22.95], [0.0, 7.13, 22.95], [-0.0, 9.31, 23.71], [0.03, 13.64, 25.21], [-5.21, 5.28, 26.03], [0.01, 8.86, 26.03], [-0.01, 11.03, 26.85], [0.04, 8.33, 28.32], [1.78, 6.91, 28.91], [0.08, 10.44, 29.31], [0.08, 12.65, 29.95], [3.48, 10.49, 7.14], [-1.74, 2.14, 7.93], [-3.47, 5.55, 7.95], [3.48, 7.8, 8.59], [-3.47, 5.12, 10.15], [-1.74, 3.78, 10.86], [3.48, 7.31, 10.87], [3.48, 9.49, 11.62], [-3.48, 6.83, 13.13], [-1.74, 5.5, 13.89], [3.48, 9.01, 13.89], [-3.48, 4.16, 14.64], [3.48, 8.54, 16.15], [5.21, 7.21, 16.91], [-3.48, 3.69, 16.91], [-3.48, 5.88, 17.66], [3.48, 10.26, 19.18], [-1.74, 1.89, 19.93], [-3.48, 5.41, 19.93], [3.48, 7.6, 20.69], [-3.48, 4.94, 22.2], [-1.74, 3.61, 22.95], [3.48, 7.13, 22.95], [3.48, 9.31, 23.71], [-3.49, 6.59, 25.2], [-1.74, 5.3, 25.96], [3.51, 8.82, 25.99], [-3.45, 3.96, 26.81], [3.54, 8.26, 28.24], [5.27, 6.87, 28.98], [-3.38, 3.44, 29.03], [-3.41, 5.61, 29.79], [-0.08, 5.97, 53.34], [-3.35, 5.88, 53.34], [-4.83, 5.53, 52.11], [1.4, 6.33, 52.11], [5.24, 5.93, 51.56], [-1.72, 5.93, 52.03], [3.2, 5.49, 51.38], [-1.77, 3.9, 51.01], [-1.67, 7.96, 51.01], [0.32, 13.41, 51.38], [1.76, 8.02, 50.97], [1.75, 10.88, 50.97], [-3.55, 6.0, 50.48], [5.07, 7.7, 50.53], [0.11, 5.86, 50.48], [-1.55, 11.21, 50.53], [-0.01, 7.83, 49.72], [-3.43, 4.03, 49.72], [-0.03, 0.58, 49.57], [3.55, 4.24, 49.57], [0.31, 11.37, 49.59], [-0.33, 4.11, 49.54], [3.21, 7.53, 49.59], [-3.11, 7.75, 49.55], [3.6, 9.27, 48.55], [-5.05, 7.64, 48.65], [-0.08, 9.63, 48.55], [1.62, 4.22, 48.65], [-0.29, 13.01, 48.27], [3.81, 5.89, 48.27], [-1.57, 7.36, 48.16], [-1.87, 4.49, 48.16], [-3.2, 9.6, 48.32], [1.97, 11.44, 48.15], [1.55, 7.45, 48.15], [-0.23, 2.26, 48.32], [1.76, 2.41, 47.38], [1.76, 9.45, 47.34], [-1.94, 2.66, 47.01], [1.97, 5.72, 47.03], [-1.49, 9.2, 47.01], [-5.4, 6.14, 47.03], [-1.72, 5.93, 46.65], [5.24, 5.93, 46.66], [-3.72, 5.74, 45.86], [-1.9, 10.94, 45.87], [5.42, 7.96, 45.87], [0.29, 6.12, 45.86], [0.35, 9.35, 45.79], [3.17, 9.54, 45.79], [-5.28, 8.02, 45.79], [1.85, 3.84, 45.79], [3.42, 6.1, 45.44], [-1.89, 7.76, 45.45], [0.1, 12.8, 45.44], [-1.54, 4.09, 45.45], [0.02, 0.65, 44.42], [3.5, 4.17, 44.42], [0.02, 7.69, 44.42], [-3.46, 4.17, 44.42], [0.26, 4.41, 44.41], [-0.22, 10.96, 44.43], [-3.7, 7.44, 44.41], [3.74, 7.93, 44.43], [-3.38, 9.28, 43.4], [1.94, 7.61, 43.39], [-0.06, 2.58, 43.4], [1.58, 11.28, 43.39], [-0.31, 6.02, 43.05], [-3.13, 5.83, 43.05], [5.32, 7.36, 43.05], [-1.81, 11.54, 43.05], [3.76, 9.64, 42.99], [1.94, 4.44, 42.97], [-5.38, 7.42, 42.97], [-0.24, 9.26, 42.99], [1.76, 9.45, 42.15], [1.76, 2.41, 42.16], [-1.94, 9.69, 41.82], [-4.96, 5.69, 41.82], [-1.49, 2.17, 41.82], [1.53, 6.17, 41.82], [5.24, 5.93, 41.48], [-1.72, 5.93, 41.47], [3.23, 5.74, 40.65], [-1.9, 3.9, 40.67], [-1.53, 7.96, 40.67], [0.29, 13.16, 40.65], [0.35, 2.31, 40.59], [-3.78, 9.54, 40.58], [1.67, 8.02, 40.59], [1.85, 10.88, 40.59], [-3.54, 6.1, 40.23], [5.06, 7.76, 40.24], [0.1, 5.76, 40.23], [-1.54, 11.13, 40.24], [0.02, 7.69, 39.22], [-3.45, 4.17, 39.22], [0.02, 0.65, 39.22], [3.5, 4.17, 39.22], [0.26, 11.45, 39.21], [-0.22, 3.92, 39.22], [3.26, 7.44, 39.21], [-3.22, 7.93, 39.23], [3.58, 9.28, 38.2], [-5.02, 7.61, 38.19], [-0.06, 9.62, 38.2], [1.58, 4.24, 38.19], [-0.31, 13.06, 37.85], [3.82, 5.83, 37.85], [-1.63, 7.36, 37.84], [-1.81, 4.5, 37.84], [-3.19, 9.64, 37.78], [1.94, 11.48, 37.77], [1.57, 7.42, 37.77], [-0.24, 2.22, 37.78], [1.76, 2.41, 37.0], [1.76, 9.45, 37.01], [-1.93, 2.61, 36.62], [1.97, 5.67, 36.63], [-1.49, 9.24, 36.6], [-5.44, 6.19, 36.64], [-1.71, 5.95, 36.26], [5.24, 5.89, 36.29], [-3.73, 5.84, 35.36], [-1.91, 10.96, 35.46], [5.42, 7.89, 35.5], [0.29, 6.08, 35.28], [0.37, 9.42, 35.4], [3.19, 9.49, 35.4], [-5.37, 8.03, 35.48], [1.88, 3.83, 35.46], [3.36, 6.1, 35.09], [-1.82, 7.74, 35.01], [0.15, 12.74, 35.04], [-1.66, 4.15, 34.96], [-0.0, 0.51, 33.95], [3.51, 4.31, 33.92], [0.21, 7.79, 34.06], [-3.64, 4.15, 34.17], [0.29, 4.21, 34.1], [-0.19, 10.98, 33.96], [-3.76, 7.68, 34.15], [3.71, 7.84, 34.07], [-3.3, 9.4, 33.12], [1.99, 7.97, 32.95], [-0.23, 2.46, 33.13], [1.73, 11.05, 32.95], [5.16, 7.34, 32.72], [-1.7, 11.62, 32.69], [3.64, 9.76, 30.98], [1.78, 4.48, 32.69], [-5.25, 7.44, 32.69], [-0.34, 9.09, 32.5], [1.58, 9.49, 31.48], [1.75, 2.43, 31.95], [-1.86, 9.99, 31.42], [-1.52, 1.7, 31.29], [0.15, 2.62, 30.6], [-3.64, 9.57, 30.55]], "relaxed_positions_A": [[-3.48, 10.49, 7.14], [-1.74, 9.18, 7.93], [3.48, 5.55, 7.95], [-3.48, 7.8, 8.59], [3.48, 5.12, 10.15], [-1.74, 10.82, 10.86], [-3.48, 7.31, 10.87], [-3.47, 9.49, 11.62], [3.48, 6.83, 13.13], [5.21, 5.5, 13.89], [-3.48, 9.01, 13.89], [3.48, 4.16, 14.64], [-3.48, 8.54, 16.15], [-1.74, 7.21, 16.91], [3.48, 3.69, 16.91], [3.48, 5.88, 17.66], [-3.48, 10.26, 19.18], [-1.74, 8.93, 19.93], [3.48, 5.41, 19.93], [-3.48, 7.6, 20.69], [3.48, 4.94, 22.2], [-1.74, 10.65, 22.95], [-3.48, 7.13, 22.95], [-3.48, 9.31, 23.71], [3.5, 6.66, 25.21], [-1.72, 12.34, 25.96], [-3.47, 8.81, 25.94], [3.48, 3.99, 26.65], [-3.47, 8.23, 28.16], [-1.7, 6.9, 28.9], [-3.58, 10.49, 28.81], [3.48, 5.58, 29.77], [-0.0, 3.45, 7.14], [1.74, 2.14, 7.93], [0.0, 5.55, 7.95], [0.0, 0.76, 8.59], [0.0, 5.12, 10.15], [1.74, 3.78, 10.86], [0.0, 0.27, 10.87], [0.0, 2.45, 11.62], [0.0, 6.83, 13.13], [1.74, 5.5, 13.89], [0.0, 1.98, 13.89], [0.0, 4.16, 14.64], [0.0, 1.5, 16.15], [-5.21, 7.21, 16.91], [0.0, 3.69, 16.91], [0.0, 5.88, 17.66], [0.0, 3.22, 19.18], [1.74, 1.89, 19.93], [0.0, 5.41, 19.93], [0.0, 0.56, 20.69], [0.0, 4.94, 22.2], [1.74, 3.61, 22.95], [0.0, 0.09, 22.95], [0.0, 2.28, 23.71], [-0.01, 6.67, 25.23], [1.75, 5.31, 25.9], [-0.0, 1.77, 25.94], [0.02, 3.98, 26.67], [0.06, 1.2, 28.17], [-5.17, 6.84, 28.88], [0.1, 3.45, 28.85], [0.03, 5.6, 29.73], [-0.0, 10.49, 7.14], [1.74, 9.18, 7.93], [0.0, 12.59, 7.95], [0.0, 7.8, 8.59], [0.0, 12.16, 10.15], [1.74, 10.82, 10.86], [0.0, 7.31, 10.87], [0.0, 9.49, 11.62], [0.0, 13.87, 13.13], [-5.21, 5.5, 13.89], [0.0, 9.01, 13.89], [0.0, 11.2, 14.64], [0.0, 8.54, 16.15], [1.74, 7.21, 16.91], [0.0, 10.73, 16.91], [0.0, 12.92, 17.66], [0.0, 10.26, 19.18], [1.74, 8.93, 19.93], [0.0, 12.45, 19.93], [0.0, 7.6, 20.69], [0.0, 11.98, 22.2], [1.74, 10.65, 22.95], [0.0, 7.13, 22.95], [0.0, 9.31, 23.71], [0.03, 13.66, 25.22], [-5.2, 5.31, 26.05], [0.02, 8.86, 26.04], [0.0, 11.03, 26.81], [0.03, 8.32, 28.31], [1.77, 6.92, 28.95], [0.09, 10.45, 29.31], [0.08, 12.66, 29.84], [3.48, 10.49, 7.14], [-1.74, 2.14, 7.93], [-3.47, 5.55, 7.95], [3.48, 7.8, 8.59], [-3.47, 5.12, 10.15], [-1.74, 3.78, 10.86], [3.48, 7.31, 10.87], [3.48, 9.49, 11.62], [-3.48, 6.83, 13.13], [-1.74, 5.5, 13.89], [3.48, 9.01, 13.89], [-3.48, 4.16, 14.64], [3.48, 8.54, 16.15], [5.21, 7.21, 16.91], [-3.48, 3.69, 16.91], [-3.48, 5.88, 17.66], [3.48, 10.26, 19.18], [-1.74, 1.89, 19.93], [-3.48, 5.41, 19.93], [3.48, 7.6, 20.69], [-3.48, 4.94, 22.2], [-1.74, 3.61, 22.95], [3.48, 7.13, 22.95], [3.48, 9.31, 23.71], [-3.48, 6.62, 25.22], [-1.73, 5.31, 26.0], [3.51, 8.83, 26.0], [-3.45, 3.97, 26.83], [3.52, 8.27, 28.25], [5.25, 6.9, 28.98], [-3.39, 3.45, 29.05], [-3.41, 5.63, 29.82], [-0.09, 5.95, 53.36], [-3.36, 5.86, 53.36], [-4.84, 5.52, 52.13], [1.39, 6.31, 52.13], [5.23, 5.91, 51.58], [-1.72, 5.91, 52.05], [3.2, 5.47, 51.4], [-1.77, 3.88, 51.03], [-1.67, 7.94, 51.03], [0.32, 13.39, 51.4], [1.76, 8.0, 50.99], [1.75, 10.86, 50.99], [-3.55, 5.98, 50.5], [5.06, 7.68, 50.55], [0.11, 5.84, 50.5], [-1.56, 11.19, 50.54], [-0.01, 7.81, 49.74], [-3.43, 4.01, 49.74], [-0.04, 0.56, 49.59], [3.55, 4.22, 49.59], [0.31, 11.35, 49.61], [-0.33, 4.09, 49.56], [3.2, 7.51, 49.61], [-3.11, 7.73, 49.56], [3.59, 9.25, 48.57], [-5.06, 7.62, 48.66], [-0.08, 9.61, 48.57], [1.61, 4.2, 48.66], [-0.3, 12.99, 48.29], [3.81, 5.87, 48.29], [-1.57, 7.34, 48.17], [-1.88, 4.47, 48.17], [-3.21, 9.58, 48.34], [1.97, 11.42, 48.17], [1.54, 7.43, 48.17], [-0.24, 2.24, 48.34], [1.75, 2.39, 47.39], [1.75, 9.43, 47.36], [-1.95, 2.64, 47.03], [1.96, 5.7, 47.05], [-1.5, 9.18, 47.03], [-5.41, 6.12, 47.05], [-1.72, 5.91, 46.67], [5.23, 5.91, 46.68], [-3.73, 5.72, 45.87], [-1.91, 10.92, 45.89], [5.41, 7.94, 45.89], [0.28, 6.1, 45.87], [0.34, 9.33, 45.81], [3.17, 9.52, 45.81], [-5.29, 8.0, 45.81], [1.84, 3.82, 45.81], [3.41, 6.08, 45.46], [-1.9, 7.74, 45.47], [0.1, 12.78, 45.46], [-1.55, 4.07, 45.46], [0.02, 0.63, 44.44], [3.49, 4.15, 44.44], [0.02, 7.67, 44.44], [-3.46, 4.15, 44.44], [0.26, 4.39, 44.43], [-0.22, 10.94, 44.45], [-3.7, 7.42, 44.43], [3.73, 7.91, 44.45], [-3.38, 9.26, 43.42], [1.93, 7.59, 43.41], [-0.06, 2.56, 43.42], [1.58, 11.26, 43.41], [-0.31, 6.0, 43.07], [-3.13, 5.82, 43.07], [5.32, 7.34, 43.07], [-1.81, 11.52, 43.06], [3.76, 9.62, 43.0], [1.94, 4.42, 42.99], [-5.39, 7.4, 42.99], [-0.25, 9.24, 43.0], [1.75, 9.43, 42.17], [1.76, 2.39, 42.18], [-1.95, 9.67, 41.83], [-4.97, 5.67, 41.84], [-1.49, 2.15, 41.83], [1.53, 6.15, 41.84], [5.23, 5.91, 41.5], [-1.72, 5.91, 41.49], [3.23, 5.72, 40.67], [-1.91, 3.88, 40.68], [-1.54, 7.94, 40.68], [0.28, 13.14, 40.67], [0.34, 2.29, 40.6], [-3.79, 9.52, 40.6], [1.66, 8.0, 40.61], [1.84, 10.86, 40.61], [-3.54, 6.08, 40.25], [5.05, 7.74, 40.26], [0.1, 5.74, 40.25], [-1.55, 11.11, 40.26], [0.02, 7.67, 39.23], [-3.46, 4.15, 39.23], [0.02, 0.63, 39.23], [3.49, 4.15, 39.23], [0.26, 11.43, 39.22], [-0.22, 3.9, 39.24], [3.25, 7.42, 39.22], [-3.22, 7.91, 39.24], [3.57, 9.26, 38.21], [-5.02, 7.59, 38.21], [-0.06, 9.6, 38.22], [1.58, 4.22, 38.21], [-0.31, 13.04, 37.86], [3.82, 5.82, 37.86], [-1.63, 7.34, 37.86], [-1.81, 4.48, 37.86], [-3.2, 9.62, 37.8], [1.94, 11.46, 37.78], [1.57, 7.4, 37.78], [-0.25, 2.2, 37.8], [1.76, 2.39, 37.0], [1.75, 9.43, 37.01], [-1.93, 2.59, 36.62], [1.97, 5.65, 36.64], [-1.5, 9.22, 36.61], [-5.45, 6.16, 36.64], [-1.72, 5.93, 36.27], [5.24, 5.87, 36.29], [-3.74, 5.8, 35.38], [-1.91, 10.94, 35.48], [5.41, 7.88, 35.52], [0.28, 6.06, 35.31], [0.36, 9.38, 35.42], [3.19, 9.48, 35.42], [-5.36, 8.0, 35.49], [1.87, 3.82, 35.49], [3.36, 6.09, 35.11], [-1.84, 7.71, 35.02], [0.14, 12.72, 35.06], [-1.66, 4.13, 34.98], [-0.01, 0.49, 33.96], [3.51, 4.3, 33.93], [0.19, 7.76, 34.06], [-3.63, 4.11, 34.16], [0.29, 4.2, 34.12], [-0.19, 10.96, 33.98], [-3.77, 7.64, 34.14], [3.7, 7.83, 34.08], [-3.31, 9.38, 33.15], [1.98, 7.93, 32.97], [-0.23, 2.44, 33.17], [1.72, 11.01, 32.97], [5.16, 7.32, 32.73], [-1.7, 11.6, 32.7], [3.64, 9.78, 31.02], [1.78, 4.47, 32.72], [-5.26, 7.42, 32.7], [-0.35, 9.08, 32.53], [1.58, 9.44, 31.49], [1.72, 2.43, 31.97], [-1.87, 9.96, 31.45], [-1.54, 1.67, 31.27], [0.12, 2.65, 30.64], [-3.67, 9.63, 30.59]], "largest_force_eV_per_A": 0.079}, "notes_on_the_results": {"warnings": ["The slab of PtS carries a field, by which its levels are put 0.18 eV higher at the interface than in its middle. The values are less sure for that.", "In₂O₃'s bare levels, and so the dipole, are those of its partly filled plane, and may be far from a real surface's. So may the line-up, where the crystals hardly bond.", "In r²SCAN's narrower gaps the two crystals' bands overlap, so charge that passes between them may make the offsets too small.", "The joined cell has rearranged, moving an atom of O in In₂O₃ by 1.6 Å, and another search could end elsewhere.", "The crystals have begun to react or mix, and the values include that. These atoms have lost at least half of their shortest bonds to their own crystal, and are bonded to the other: 1 O of In₂O₃ (from In to Pt)."]}, "run_times": ["structure search with the learned potential PET-MAD and D3 (288 atoms): 1,036 s on 16 vCPUs (AMD EPYC).", "r²SCAN+rVV10 potentials and edges of a bulk crystal in our DFT code, 2 runs (4 to 40 atoms): 8 to 42 s each on 16 vCPUs (Intel Xeon).", "HSE06 band edges of a bulk crystal in our DFT code (4 atoms): 8 s on 16 vCPUs (Intel Xeon).", "HSE06 band edges of a bulk crystal in our DFT code (40 atoms): 15 s on 60 vCPUs (AMD EPYC).", "r²SCAN+rVV10 relaxation of a slab in our DFT code, 5 runs (128 to 288 atoms): 105 to 1,939 s each on 16 vCPUs (AMD EPYC).", "r²SCAN+rVV10 single point of a slab in our DFT code, 5 runs (128 to 288 atoms): 32 to 505 s each on 16 vCPUs (AMD EPYC, Intel Xeon)."]}